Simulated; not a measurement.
{"series": "Thermal ALD from [CuI]3 and Al(CH3)2Cl and then H2", "what_changes": "the film or its face", "about": "These values are gathered from the members' own records, and the series may have further members that aren't given here. A pair of members is compared in the methods that have both. The methods disagree on it if two put it in opposite orders, each by more than any stated margin, and it's otherwise too close to tell if one is within that margin. Signs are counted likewise. A percentage is null where the mean size is within the margin. Agreement between methods doesn't show that they're right.", "quantities": [{"quantity": "the lowest temperature at which the film grows, limited or not, in K", "methods_and_checks": ["Our own mean-field simulations of thermal ALD on one face of the film, every 25 °C from 50 to 650 °C, with rate constants from plane-wave DFT: rev-vdW-DF2's structures and vibrations, and each functional's single points. Doses are 10 Pa of the precursor for 2 s and 100 Pa of each co-reactant for 10 s. optB88-vdW is close kin to rev-vdW-DF2, and RPBE has no dispersion, which can give a molecule a false barrier to landing. The model has only the film's own surface and buries free carbon only where a quantity says so, so it can miss the decomposition that ends a real window. It assumes that by-products never return, so that an uphill cycle can run, that a dose of Si or B limits itself, and that just one layer of a compound film can react in a cycle, and mixes freely. It also assumes that H and a co-reactant's own species don't crowd the precursor's, though in DFT's layers they do. Many windows rest on that, so a note gives rev-vdW-DF2's value with shared crowding where it differs. Each cycle has its own list of steps, whose choice can change a carbon-bearing precursor's growth hundreds of times, and decide whether there is any. A full layer can jam, since a step's products need their whole size in it, which can give a false lack of growth. Growth can be very sensitive to those sizes: making one residue 7% smaller cut one cycle's a hundredfold, and giving fragments that differ only in H their own sizes, in place of one, moved some onsets by over 200 K, in several functionals alike. Growth counts as the film's where it's near its composition, the precursor doesn't go on depositing with its residues, and no one foreign solid stays favoured, with over one atom a nm² of its foreign elements on the face, through all the doses (in unlimited growth, the precursor's) of the last cycle, or of most of the last ones where they swing. One usually is after some dose, so a real film may be impure. Growth doesn't count as self-limited where a longer dose of the precursor, or of a co-reactant with Al or Zn, was found to raise the deposit steeply, to several layers. All four functionals put every checked deposition from a halide, a carbonyl or RuO4 too far uphill, by about half of its enthalpy's mean size, so a lack of growth, or etching, may be false even where they agree. This model missed our pass mark against published processes (70% of each outcome right, and temperatures within 50 K, better than guessing their median and 75% in order). So did an earlier version, whose cases guided its changes. It ran at its own doses, on flat faces, and is fitted to no case, but wasn't built blind to any. Growth counted, self-limited or not, at any temperature that the paper tried, unless one foreign solid stayed favoured. The figures are rev-vdW-DF2's. Its new cases are too few for a pass. Of 6 processes that grew the metal, it grew it in 3, but all of those are just old cases with one more dose. In 6 that grew an oxide or a nitride, it grew no metal, but nothing else either. For 7 precursors, its temperatures of decomposition were a mean 219 K from the published ones (42% of the absolute temperature; +162 K with its sign), or 120 K (23%; +40 K) if their carbon can become graphite, against 85 K for guessing their median. Many of the published ones are only upper bounds, and one is disputed. On the old cases, which are no test of the changes, it grew the metal in 19 of the 24 that did (RPBE in 4, and rev-vdW-DF2 in 2 if every adsorbate crowds every other), and wrongly in 3 of the 11 that didn't. It was off by 78 K (16%; +58 K) in 18 lowest reported temperatures of growth, against 47 K for guessing, and by 267 K (50%; +255 K) in 8 of decomposition, or 126 K (24%; +37 K) with graphite, against 86 K. Temperatures outside 50 to 650 °C count as those ends, and without graphite 9 of the 15 precursors didn't decompose below 650 °C. Most of the processes that grew the metal burn the ligands of Ru, Rh or Ir, and none confirms the model's growth from a chloride, or of a silicide or an aluminide. The model also missed our pass mark on published processes for Co, Cu, Ni, Pt, W and four nitrides, with no silicide or aluminide among them. They were listed beforehand, but the model was then changed after runs on closely related cycles, and a few weren't calculated. In rev-vdW-DF2 it grew the metal in 13 of 15 that did (7 if every adsorbate crowds every other, and 4 in RPBE), though two of those were only a Cu precursor's own decomposition. The count stayed at 13 until more of nitrogen's steps were added, which made it 14, but that came after these results had been seen, so the gain is no test. It grew the metal in just 2 of 12 more that had been set aside as poorer tests. It grew a conducting nitride in 2 of 10 that did, and only from 450 °C. Of 28 that gave an oxide, another nitride or nothing, it wrongly grew the conductor in 11 (4 with that crowding), and nothing in 14. With O₂ or O₃ as the only co-reactant, all 12 processes of Co, Cu, Ni and W really gave oxides, but it gave the metal in 7. It was off by a mean 122 K (23% of the absolute temperature; +89 K with its sign) in 11 lowest reported temperatures of growth, most of all on the nitrides, against 79 K for guessing their median. In 11 temperatures of decomposition, many only bounds and none on Cu or Ni, it was off by 264 K (51%; +264 K), or 135 K (26%; +84 K) with graphite, against 66 K. Those figures count as 650 °C the 2 that didn't grow below that, and the 7 that didn't decompose (1 with graphite)."], "members": [{"member": "η₂-CuAl(001)", "note": "None up to 923 K in rev-vdW-DF2 and optB88-vdW. For this halide the functionals may err downhill. rev-vdW-DF2's enthalpy of 1/4 [CuI]4(g) → Cu(s) + 1/2 I2(g) at 25 °C is 0.16 eV, 62% under ωB97M-V's 0.42 (which uses the metal's measured sublimation), and optB88-vdW's is near it. So their growth, above all by the precursor alone, may be false or begin too cold. Any metal from the precursor by itself grows at this compound face's rates, though it would soon cover the face, so such growth may be false. In rev-vdW-DF2 CuI's dose is over 10,000 times its vapour pressure at 50 to 175 °C, so it would probably just condense there. The model doesn't let it, so any growth there may be false. Near or below the simulated amounts of CH3* and Cl*, DFT's layers rebuild the face or react, so their saturation is unsure, and a real face may go on reacting.", "r²SCAN+rVV10": 923.0, "RPBE": 648.0}, {"member": "θ-CuAl₂(001)", "note": "None up to 923 K in rev-vdW-DF2, optB88-vdW and RPBE. The cycles already deposit from 648 K in RPBE (solid C), and only the favouring of that solid keeps this from counting. How much of it would form wasn't calculated. For this halide the functionals may err downhill. rev-vdW-DF2's enthalpy of 1/4 [CuI]4(g) → Cu(s) + 1/2 I2(g) at 25 °C is 0.16 eV, 62% under ωB97M-V's 0.42 (which uses the metal's measured sublimation), and optB88-vdW's is near it. So their growth, above all by the precursor alone, may be false or begin too cold. Any metal from the precursor by itself grows at this compound face's rates, though it would soon cover the face, so such growth may be false. In rev-vdW-DF2 CuI's dose is over 10,000 times its vapour pressure at 50 to 175 °C, so it would probably just condense there. The model doesn't let it, so any growth there may be false. Growth counts as self-limited at 250 to 275 °C in r²SCAN+rVV10, though it's unlimited at a lower temperature. Only thresholds tell the two apart, so it may still rise in step with the dose. Near or below the simulated amounts of Cu*, CH3*, CH* and Cl*, DFT's layers rebuild the face or react, so their saturation is unsure, and a real face may go on reacting.", "r²SCAN+rVV10": 748.0}, {"member": "θ-CuAl₂(101)", "note": "None up to 923 K in rev-vdW-DF2 and optB88-vdW. For this halide the functionals may err downhill. rev-vdW-DF2's enthalpy of 1/4 [CuI]4(g) → Cu(s) + 1/2 I2(g) at 25 °C is 0.16 eV, 62% under ωB97M-V's 0.42 (which uses the metal's measured sublimation), and optB88-vdW's is near it. So their growth, above all by the precursor alone, may be false or begin too cold. Any metal from the precursor by itself grows at this compound face's rates, though it would soon cover the face, so such growth may be false. In rev-vdW-DF2 CuI's dose is over 10,000 times its vapour pressure at 50 to 175 °C, so it would probably just condense there. The model doesn't let it, so any growth there may be false. Growth counts as self-limited at 275 to 325 °C in RPBE, though it's unlimited at a lower temperature. Only thresholds tell the two apart, so it may still rise in step with the dose. Near or below the simulated amounts of Cu*, Cl* and I*, DFT's layers rebuild the face or react, so their saturation is unsure, and a real face may go on reacting.", "r²SCAN+rVV10": 848.0, "RPBE": 723.0}], "agreement": {"margin": 25.0, "RPBE against r²SCAN+rVV10": {"on_each_member's_sign": {"agree": 2, "disagree": 0}, "on_each_pair's_order": {"agree": 0, "disagree": 1}, "mean_difference": -200.0, "mean_absolute_difference_as_percent_of_the_mean_size": 22.6, "mean_absolute_difference_in_changes_between_members_as_percent_of_their_mean_size": 200.0}}}, {"quantity": "the lowest temperature at which the precursor by itself goes on depositing its metal, or a carbide, nitride, oxide or phosphide of it, in K", "methods_and_checks": ["Our own mean-field simulations of thermal ALD on one face of the film, every 25 °C from 50 to 650 °C, with rate constants from plane-wave DFT: rev-vdW-DF2's structures and vibrations, and each functional's single points. Doses are 10 Pa of the precursor for 2 s and 100 Pa of each co-reactant for 10 s. optB88-vdW is close kin to rev-vdW-DF2, and RPBE has no dispersion, which can give a molecule a false barrier to landing. The model has only the film's own surface and buries free carbon only where a quantity says so, so it can miss the decomposition that ends a real window. It assumes that by-products never return, so that an uphill cycle can run, that a dose of Si or B limits itself, and that just one layer of a compound film can react in a cycle, and mixes freely. It also assumes that H and a co-reactant's own species don't crowd the precursor's, though in DFT's layers they do. Many windows rest on that, so a note gives rev-vdW-DF2's value with shared crowding where it differs. Each cycle has its own list of steps, whose choice can change a carbon-bearing precursor's growth hundreds of times, and decide whether there is any. A full layer can jam, since a step's products need their whole size in it, which can give a false lack of growth. Growth can be very sensitive to those sizes: making one residue 7% smaller cut one cycle's a hundredfold, and giving fragments that differ only in H their own sizes, in place of one, moved some onsets by over 200 K, in several functionals alike. Growth counts as the film's where it's near its composition, the precursor doesn't go on depositing with its residues, and no one foreign solid stays favoured, with over one atom a nm² of its foreign elements on the face, through all the doses (in unlimited growth, the precursor's) of the last cycle, or of most of the last ones where they swing. One usually is after some dose, so a real film may be impure. Growth doesn't count as self-limited where a longer dose of the precursor, or of a co-reactant with Al or Zn, was found to raise the deposit steeply, to several layers. All four functionals put every checked deposition from a halide, a carbonyl or RuO4 too far uphill, by about half of its enthalpy's mean size, so a lack of growth, or etching, may be false even where they agree. This model missed our pass mark against published processes (70% of each outcome right, and temperatures within 50 K, better than guessing their median and 75% in order). So did an earlier version, whose cases guided its changes. It ran at its own doses, on flat faces, and is fitted to no case, but wasn't built blind to any. Growth counted, self-limited or not, at any temperature that the paper tried, unless one foreign solid stayed favoured. The figures are rev-vdW-DF2's. Its new cases are too few for a pass. Of 6 processes that grew the metal, it grew it in 3, but all of those are just old cases with one more dose. In 6 that grew an oxide or a nitride, it grew no metal, but nothing else either. For 7 precursors, its temperatures of decomposition were a mean 219 K from the published ones (42% of the absolute temperature; +162 K with its sign), or 120 K (23%; +40 K) if their carbon can become graphite, against 85 K for guessing their median. Many of the published ones are only upper bounds, and one is disputed. On the old cases, which are no test of the changes, it grew the metal in 19 of the 24 that did (RPBE in 4, and rev-vdW-DF2 in 2 if every adsorbate crowds every other), and wrongly in 3 of the 11 that didn't. It was off by 78 K (16%; +58 K) in 18 lowest reported temperatures of growth, against 47 K for guessing, and by 267 K (50%; +255 K) in 8 of decomposition, or 126 K (24%; +37 K) with graphite, against 86 K. Temperatures outside 50 to 650 °C count as those ends, and without graphite 9 of the 15 precursors didn't decompose below 650 °C. Most of the processes that grew the metal burn the ligands of Ru, Rh or Ir, and none confirms the model's growth from a chloride, or of a silicide or an aluminide. The model also missed our pass mark on published processes for Co, Cu, Ni, Pt, W and four nitrides, with no silicide or aluminide among them. They were listed beforehand, but the model was then changed after runs on closely related cycles, and a few weren't calculated. In rev-vdW-DF2 it grew the metal in 13 of 15 that did (7 if every adsorbate crowds every other, and 4 in RPBE), though two of those were only a Cu precursor's own decomposition. The count stayed at 13 until more of nitrogen's steps were added, which made it 14, but that came after these results had been seen, so the gain is no test. It grew the metal in just 2 of 12 more that had been set aside as poorer tests. It grew a conducting nitride in 2 of 10 that did, and only from 450 °C. Of 28 that gave an oxide, another nitride or nothing, it wrongly grew the conductor in 11 (4 with that crowding), and nothing in 14. With O₂ or O₃ as the only co-reactant, all 12 processes of Co, Cu, Ni and W really gave oxides, but it gave the metal in 7. It was off by a mean 122 K (23% of the absolute temperature; +89 K with its sign) in 11 lowest reported temperatures of growth, most of all on the nitrides, against 79 K for guessing their median. In 11 temperatures of decomposition, many only bounds and none on Cu or Ni, it was off by 264 K (51%; +264 K), or 135 K (26%; +84 K) with graphite, against 66 K. Those figures count as 650 °C the 2 that didn't grow below that, and the 7 that didn't decompose (1 with graphite)."], "members": [{"member": "η₂-CuAl(001)", "note": "For this halide the functionals may err downhill. rev-vdW-DF2's enthalpy of 1/4 [CuI]4(g) → Cu(s) + 1/2 I2(g) at 25 °C is 0.16 eV, 62% under ωB97M-V's 0.42 (which uses the metal's measured sublimation), and optB88-vdW's is near it. So their growth, above all by the precursor alone, may be false or begin too cold. Any metal from the precursor by itself grows at this compound face's rates, though it would soon cover the face, so such growth may be false. In rev-vdW-DF2 CuI's dose is over 10,000 times its vapour pressure at 50 to 175 °C, so it would probably just condense there. The model doesn't let it, so any growth there may be false.", "rev-vdW-DF2": 348.0, "r²SCAN+rVV10": 398.0, "optB88-vdW": 373.0, "RPBE": 498.0}, {"member": "θ-CuAl₂(001)", "note": "For this halide the functionals may err downhill. rev-vdW-DF2's enthalpy of 1/4 [CuI]4(g) → Cu(s) + 1/2 I2(g) at 25 °C is 0.16 eV, 62% under ωB97M-V's 0.42 (which uses the metal's measured sublimation), and optB88-vdW's is near it. So their growth, above all by the precursor alone, may be false or begin too cold. Any metal from the precursor by itself grows at this compound face's rates, though it would soon cover the face, so such growth may be false. In rev-vdW-DF2 CuI's dose is over 10,000 times its vapour pressure at 50 to 175 °C, so it would probably just condense there. The model doesn't let it, so any growth there may be false. Near or below the simulated amounts of Cu*, DFT's layers rebuild the face or react, so their saturation is unsure, and a real face may go on reacting.", "rev-vdW-DF2": 398.0, "r²SCAN+rVV10": 498.0, "optB88-vdW": 398.0, "RPBE": 498.0}, {"member": "θ-CuAl₂(101)", "note": "Perhaps lower in rev-vdW-DF2 and r²SCAN+rVV10. For this halide the functionals may err downhill. rev-vdW-DF2's enthalpy of 1/4 [CuI]4(g) → Cu(s) + 1/2 I2(g) at 25 °C is 0.16 eV, 62% under ωB97M-V's 0.42 (which uses the metal's measured sublimation), and optB88-vdW's is near it. So their growth, above all by the precursor alone, may be false or begin too cold. Any metal from the precursor by itself grows at this compound face's rates, though it would soon cover the face, so such growth may be false. In rev-vdW-DF2 CuI's dose is over 10,000 times its vapour pressure at 50 to 175 °C, so it would probably just condense there. The model doesn't let it, so any growth there may be false. Near or below the simulated amounts of Cu* and I*, DFT's layers rebuild the face or react, so their saturation is unsure, and a real face may go on reacting.", "rev-vdW-DF2": 323.0, "r²SCAN+rVV10": 323.0, "optB88-vdW": 348.0, "RPBE": 498.0}], "agreement": {"margin": 25.0, "all methods but RPBE": {"on_each_member's_sign": {"agree": 3, "disagree": 0}, "on_each_pair's_order": {"agree": 1, "disagree": 0, "too_close_to_tell": 2}}, "all methods": {"on_each_member's_sign": {"agree": 3, "disagree": 0}, "on_each_pair's_order": {"agree": 0, "disagree": 0, "too_close_to_tell": 3}}, "r²SCAN+rVV10 against rev-vdW-DF2": {"on_each_member's_sign": {"agree": 3, "disagree": 0}, "on_each_pair's_order": {"agree": 2, "disagree": 0, "too_close_to_tell": 1}, "mean_difference": 50.0, "mean_absolute_difference_as_percent_of_the_mean_size": 14.0, "mean_absolute_difference_in_changes_between_members_as_percent_of_their_mean_size": 133.3}, "optB88-vdW against rev-vdW-DF2": {"on_each_member's_sign": {"agree": 3, "disagree": 0}, "on_each_pair's_order": {"agree": 1, "disagree": 0, "too_close_to_tell": 2}, "mean_difference": 16.7, "mean_absolute_difference_as_percent_of_the_mean_size": 4.7, "mean_absolute_difference_in_changes_between_members_as_percent_of_their_mean_size": 33.3}, "RPBE against rev-vdW-DF2": {"on_each_member's_sign": {"agree": 3, "disagree": 0}, "on_each_pair's_order": {"agree": 0, "disagree": 0, "too_close_to_tell": 3}, "mean_difference": 142.0, "mean_absolute_difference_as_percent_of_the_mean_size": 39.8, "mean_absolute_difference_in_changes_between_members_as_percent_of_their_mean_size": 100.0}}}, {"quantity": "the width of the film's window of self-limited growth up to 400 °C, in K (25 for each temperature in it)", "methods_and_checks": ["Our own mean-field simulations of thermal ALD on one face of the film, every 25 °C from 50 to 650 °C, with rate constants from plane-wave DFT: rev-vdW-DF2's structures and vibrations, and each functional's single points. Doses are 10 Pa of the precursor for 2 s and 100 Pa of each co-reactant for 10 s. optB88-vdW is close kin to rev-vdW-DF2, and RPBE has no dispersion, which can give a molecule a false barrier to landing. The model has only the film's own surface and buries free carbon only where a quantity says so, so it can miss the decomposition that ends a real window. It assumes that by-products never return, so that an uphill cycle can run, that a dose of Si or B limits itself, and that just one layer of a compound film can react in a cycle, and mixes freely. It also assumes that H and a co-reactant's own species don't crowd the precursor's, though in DFT's layers they do. Many windows rest on that, so a note gives rev-vdW-DF2's value with shared crowding where it differs. Each cycle has its own list of steps, whose choice can change a carbon-bearing precursor's growth hundreds of times, and decide whether there is any. A full layer can jam, since a step's products need their whole size in it, which can give a false lack of growth. Growth can be very sensitive to those sizes: making one residue 7% smaller cut one cycle's a hundredfold, and giving fragments that differ only in H their own sizes, in place of one, moved some onsets by over 200 K, in several functionals alike. Growth counts as the film's where it's near its composition, the precursor doesn't go on depositing with its residues, and no one foreign solid stays favoured, with over one atom a nm² of its foreign elements on the face, through all the doses (in unlimited growth, the precursor's) of the last cycle, or of most of the last ones where they swing. One usually is after some dose, so a real film may be impure. Growth doesn't count as self-limited where a longer dose of the precursor, or of a co-reactant with Al or Zn, was found to raise the deposit steeply, to several layers. All four functionals put every checked deposition from a halide, a carbonyl or RuO4 too far uphill, by about half of its enthalpy's mean size, so a lack of growth, or etching, may be false even where they agree. This model missed our pass mark against published processes (70% of each outcome right, and temperatures within 50 K, better than guessing their median and 75% in order). So did an earlier version, whose cases guided its changes. It ran at its own doses, on flat faces, and is fitted to no case, but wasn't built blind to any. Growth counted, self-limited or not, at any temperature that the paper tried, unless one foreign solid stayed favoured. The figures are rev-vdW-DF2's. Its new cases are too few for a pass. Of 6 processes that grew the metal, it grew it in 3, but all of those are just old cases with one more dose. In 6 that grew an oxide or a nitride, it grew no metal, but nothing else either. For 7 precursors, its temperatures of decomposition were a mean 219 K from the published ones (42% of the absolute temperature; +162 K with its sign), or 120 K (23%; +40 K) if their carbon can become graphite, against 85 K for guessing their median. Many of the published ones are only upper bounds, and one is disputed. On the old cases, which are no test of the changes, it grew the metal in 19 of the 24 that did (RPBE in 4, and rev-vdW-DF2 in 2 if every adsorbate crowds every other), and wrongly in 3 of the 11 that didn't. It was off by 78 K (16%; +58 K) in 18 lowest reported temperatures of growth, against 47 K for guessing, and by 267 K (50%; +255 K) in 8 of decomposition, or 126 K (24%; +37 K) with graphite, against 86 K. Temperatures outside 50 to 650 °C count as those ends, and without graphite 9 of the 15 precursors didn't decompose below 650 °C. Most of the processes that grew the metal burn the ligands of Ru, Rh or Ir, and none confirms the model's growth from a chloride, or of a silicide or an aluminide. The model also missed our pass mark on published processes for Co, Cu, Ni, Pt, W and four nitrides, with no silicide or aluminide among them. They were listed beforehand, but the model was then changed after runs on closely related cycles, and a few weren't calculated. In rev-vdW-DF2 it grew the metal in 13 of 15 that did (7 if every adsorbate crowds every other, and 4 in RPBE), though two of those were only a Cu precursor's own decomposition. The count stayed at 13 until more of nitrogen's steps were added, which made it 14, but that came after these results had been seen, so the gain is no test. It grew the metal in just 2 of 12 more that had been set aside as poorer tests. It grew a conducting nitride in 2 of 10 that did, and only from 450 °C. Of 28 that gave an oxide, another nitride or nothing, it wrongly grew the conductor in 11 (4 with that crowding), and nothing in 14. With O₂ or O₃ as the only co-reactant, all 12 processes of Co, Cu, Ni and W really gave oxides, but it gave the metal in 7. It was off by a mean 122 K (23% of the absolute temperature; +89 K with its sign) in 11 lowest reported temperatures of growth, most of all on the nitrides, against 79 K for guessing their median. In 11 temperatures of decomposition, many only bounds and none on Cu or Ni, it was off by 264 K (51%; +264 K), or 135 K (26%; +84 K) with graphite, against 66 K. Those figures count as 650 °C the 2 that didn't grow below that, and the 7 that didn't decompose (1 with graphite)."], "members": [{"member": "η₂-CuAl(001)", "note": "For this halide the functionals may err downhill. rev-vdW-DF2's enthalpy of 1/4 [CuI]4(g) → Cu(s) + 1/2 I2(g) at 25 °C is 0.16 eV, 62% under ωB97M-V's 0.42 (which uses the metal's measured sublimation), and optB88-vdW's is near it. So their growth, above all by the precursor alone, may be false or begin too cold. Any metal from the precursor by itself grows at this compound face's rates, though it would soon cover the face, so such growth may be false. In rev-vdW-DF2 CuI's dose is over 10,000 times its vapour pressure at 50 to 175 °C, so it would probably just condense there. The model doesn't let it, so any growth there may be false. Near or below the simulated amounts of CH3* and Cl*, DFT's layers rebuild the face or react, so their saturation is unsure, and a real face may go on reacting.", "rev-vdW-DF2": 0.0, "r²SCAN+rVV10": 0.0, "optB88-vdW": 0.0, "RPBE": 0.0}, {"member": "θ-CuAl₂(001)", "note": "For this halide the functionals may err downhill. rev-vdW-DF2's enthalpy of 1/4 [CuI]4(g) → Cu(s) + 1/2 I2(g) at 25 °C is 0.16 eV, 62% under ωB97M-V's 0.42 (which uses the metal's measured sublimation), and optB88-vdW's is near it. So their growth, above all by the precursor alone, may be false or begin too cold. Any metal from the precursor by itself grows at this compound face's rates, though it would soon cover the face, so such growth may be false. In rev-vdW-DF2 CuI's dose is over 10,000 times its vapour pressure at 50 to 175 °C, so it would probably just condense there. The model doesn't let it, so any growth there may be false. Growth counts as self-limited at 250 to 275 °C in r²SCAN+rVV10, though it's unlimited at a lower temperature. Only thresholds tell the two apart, so it may still rise in step with the dose. Near or below the simulated amounts of Cu*, CH3*, CH* and Cl*, DFT's layers rebuild the face or react, so their saturation is unsure, and a real face may go on reacting.", "rev-vdW-DF2": 0.0, "r²SCAN+rVV10": 0.0, "optB88-vdW": 0.0, "RPBE": 0.0}, {"member": "θ-CuAl₂(101)", "note": "For this halide the functionals may err downhill. rev-vdW-DF2's enthalpy of 1/4 [CuI]4(g) → Cu(s) + 1/2 I2(g) at 25 °C is 0.16 eV, 62% under ωB97M-V's 0.42 (which uses the metal's measured sublimation), and optB88-vdW's is near it. So their growth, above all by the precursor alone, may be false or begin too cold. Any metal from the precursor by itself grows at this compound face's rates, though it would soon cover the face, so such growth may be false. In rev-vdW-DF2 CuI's dose is over 10,000 times its vapour pressure at 50 to 175 °C, so it would probably just condense there. The model doesn't let it, so any growth there may be false. Growth counts as self-limited at 275 to 325 °C in RPBE, though it's unlimited at a lower temperature. Only thresholds tell the two apart, so it may still rise in step with the dose. Near or below the simulated amounts of Cu*, Cl* and I*, DFT's layers rebuild the face or react, so their saturation is unsure, and a real face may go on reacting.", "rev-vdW-DF2": 0.0, "r²SCAN+rVV10": 0.0, "optB88-vdW": 0.0, "RPBE": 0.0}], "agreement": {"margin": 25.0, "all methods but RPBE": {"on_each_member's_sign": {"agree": 0, "disagree": 0, "too_close_to_tell": 3}, "on_each_pair's_order": {"agree": 0, "disagree": 0, "too_close_to_tell": 3}}, "all methods": {"on_each_member's_sign": {"agree": 0, "disagree": 0, "too_close_to_tell": 3}, "on_each_pair's_order": {"agree": 0, "disagree": 0, "too_close_to_tell": 3}}, "r²SCAN+rVV10 against rev-vdW-DF2": {"on_each_member's_sign": {"agree": 0, "disagree": 0, "too_close_to_tell": 3}, "on_each_pair's_order": {"agree": 0, "disagree": 0, "too_close_to_tell": 3}, "mean_difference": 0.0, "mean_absolute_difference_as_percent_of_the_mean_size": null, "mean_absolute_difference_in_changes_between_members_as_percent_of_their_mean_size": null}, "optB88-vdW against rev-vdW-DF2": {"on_each_member's_sign": {"agree": 0, "disagree": 0, "too_close_to_tell": 3}, "on_each_pair's_order": {"agree": 0, "disagree": 0, "too_close_to_tell": 3}, "mean_difference": 0.0, "mean_absolute_difference_as_percent_of_the_mean_size": null, "mean_absolute_difference_in_changes_between_members_as_percent_of_their_mean_size": null}, "RPBE against rev-vdW-DF2": {"on_each_member's_sign": {"agree": 0, "disagree": 0, "too_close_to_tell": 3}, "on_each_pair's_order": {"agree": 0, "disagree": 0, "too_close_to_tell": 3}, "mean_difference": 0.0, "mean_absolute_difference_as_percent_of_the_mean_size": null, "mean_absolute_difference_in_changes_between_members_as_percent_of_their_mean_size": null}}}]}